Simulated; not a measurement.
{"formula": "Cs2KYbAt6", "space_group": "Fm-3m", "property": "a calculation that gave no result", "of": {"calculation": "relaxation and ground state"}, "method": {"name": "r²SCAN+rVV10", "program": "dft"}, "structure": {"cell": {"a": 12.899}, "sites": [["Cs", "8c", 0.25, 0.25, 0.25], ["K", "4a", 0, 0, 0], ["Yb", "4b", 0.5, 0.5, 0.5], ["At", "24e", 0.2609, 0, 0]], "relaxed_in": null, "starting_structure": "a guess, made by putting other elements into another crystal's structure, with its cell estimated from like compounds, by learned potentials and a fit to DFT's volumes"}, "notes_on_the_results": {"notes": ["The electrons settled in another state when the bands were calculated."]}, "run_times": {"relaxation_and_ground_state": ["The learned potential PET-MAD, first guess at the structure, which DFT may not use (10 atoms): 16 s on 4 vCPUs (Intel Xeon).", "r²SCAN+rVV10 single point, 5 runs (10 atoms): from 44 s (5×5×5 k-mesh, light settings) to 2.1 min (108 k-points, spin-polarised, light settings) on 4 vCPUs (Intel Xeon), summing to 8.1 min.", "r²SCAN+rVV10 single point, 4 runs (20 atoms, spin-polarised, light settings): from 1.7 min to 6.7 min (both of those: 54 k-points) on 16 vCPUs (Intel Xeon), summing to 12 min.", "r²SCAN+rVV10 single point (20 atoms, 96 k-points, spin-polarised): 15 min on 32 vCPUs (Intel Xeon).", "r²SCAN+rVV10 relaxation, 6 runs (spin-polarised): from 93 s (10 atoms, 6×6×6 k-mesh, 2 steps) to 39 min (20 atoms, 36 k-points, 4 steps) on 16 vCPUs (Intel Xeon), summing to 93 min.", "r²SCAN+rVV10 relaxation (20 atoms, 96 k-points, spin-polarised, 2 steps): 14 min on 32 vCPUs (Intel Xeon).", "r²SCAN+rVV10 single point with band energies, 3 runs (20 atoms, 96 k-points, bands at 48 k-points, spin-polarised): 9.8 to 15 min each on 16 vCPUs (Intel Xeon), summing to 37 min.", "r²SCAN+rVV10 single point with band energies (20 atoms, 96 k-points, bands at 48 k-points, spin-polarised): 11 min on 32 vCPUs (AMD EPYC).", "Together these used 60 vCPU-hours."]}}